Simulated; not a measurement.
{"formula": "V15Mn", "space_group": "Cmmm", "property": "orbital make-up of the electronic states", "method": {"name": "r²SCAN, with Löwdin's projections of the states", "program": "our DFT code", "known_error": "In our tests on 61 crystals, our DFT code and VASP agreed within 0.05 eV on a centre and 1 point on a share nine times in ten, but another choice of orbitals often changes a share by 10 to 60% of itself, and typically moves a centre by 0.1 eV, or by 0.3 for an early metal's d and 0.7 for a metal's p."}, "notes": ["Our DFT code projects the states on free atoms' orbitals, made orthogonal by Löwdin's method, and our own script averages over energy, so counts and shares are approximate.", "A shell's centre is the mean energy of the middle 80% of its filled states, over all its element's atoms, and its marks are the means around their 10% and 90% points. Its count includes its share of the bonds, so a formally empty shell has one too.", "Energies are from the Fermi level, and states are counted down to −12 eV, or −17 for V 3d. A shell may have gaps between its marks, so its centre is a mean and needn't be a level. Weight in a distant band can pull a mark far out, and the centre too.", "Densities of states are of both spins, and are converged to about 5%, except beside narrow peaks and in dips. Those at the Fermi level are averaged over about 0.1 eV, so beside a steep edge they take in its tail.", "The rest of the states lies in shells that aren't named, such as most elements' outer s, or in no orbital, as between the atoms. Most metals' empty p shells aren't projected on, so their neighbours' counts and shares take in part of that weight.", "The remaining notes are on the crystal's structure and ground state.", "r²SCAN can give a metal moments that are too large, or that the real one lacks, and can choose the wrong order."], "caution": "The crystal's structure or ground state is in some doubt; see the notes after the results.", "values": {"filled_shells": {"V 3d": {"electrons_per_atom": 4.0, "centre_eV": -1.39, "lower_mark_eV": -3.0, "upper_mark_eV": -0.3}, "Mn 3d": {"electrons_per_atom": 5.9, "centre_eV": -1.96, "lower_mark_eV": -3.1, "upper_mark_eV": -0.6}}, "states_at_the_fermi_level_per_eV_per_atom": 1.34, "mean_states_per_eV_per_atom_in_ranges_from_the_fermi_level": {"−1.5 to 0 eV": 1.74, "−0.3 to 0 eV": 1.67, "0 to 0.3 eV": 1.2, "0 to 1.5 eV": 0.77}, "shares_at_the_fermi_level_percent": {"V 3d": 83, "Mn 3d": 3, "the rest": 14}, "states_at_the_fermi_level_per_eV_per_atom_of_its_element": {"V 3d": 1.19, "Mn 3d": 0.71}}, "structure": {"cell": {"a": 5.958, "b": 8.426, "c": 8.391}, "sites": [["V", "2a", 0, 0, 0], ["V", "2b", 0.5, 0, 0], ["V", "2c", 0.5, 0, 0.5], ["V", "4e", 0.25, 0.25, 0], ["V", "4f", 0.25, 0.25, 0.5], ["V", "8n", 0, 0.2516, 0.249], ["V", "8o", 0.2478, 0, 0.2531], ["Mn", "2d", 0, 0, 0.5]], "relaxed_in": "r²SCAN", "starting_structure": "a guess, made by putting other elements into another crystal's structure, and relaxing or resizing it with learned potentials"}, "ground_state": {"method": "r²SCAN", "program": "our DFT code", "energy_above_hull_meV_per_atom": 9, "magnetic_order": "ferrimagnetic", "kind_of_order_is_decided_in_this_method": false}, "notes_on_the_results": {"notes": ["Within 1.5 eV of the Fermi level the density of states, per eV and atom and averaged over about 0.1 eV, is highest (1.94) at −0.40 eV. It stays above half of that from −1.58 to +0.33 eV, which reaches beyond those 1.5 eV. Within 1.5 eV of the Fermi level it is lowest (0.47) at +0.70 eV.", "The remaining notes are on the crystal's structure and ground state.", "The magnetic order is undecided, since the lowest states are too close to rank with confidence."]}, "run_times": {"this_property": ["Our DFT code, r²SCAN single point with density of states (16 atoms, 245 k-points, 1,568-point k-mesh for the density of states, spin-polarised): 2.1 min on 16 vCPUs (AMD EPYC)."]}}